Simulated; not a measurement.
{"material": "Fm-3m NbN(100) on P-4m2 Ga₂AsP(100) [zincblende (110)]", "family": "metals on semiconductors and insulators", "design": {"substrate": "Ga2AsP", "film": "NbN", "fit": 1}, "method": "One abrupt interface between two stoichiometric slabs in vacuum, at 0 K, with the film strained to the substrate. Indices are on the axes of each space group's standard setting. Each crystal was relaxed beforehand in r²SCAN+rVV10 in VASP. The learned potential PET-MAD ranked its faces and endings, and with D3 chose the arrangement, and but for magnetic metals and some other magnets set the film's thinning and inner displacements and each slab's far face, which DFT holds as they are. r²SCAN+rVV10 in our DFT code (PAW, 480 eV, dipole correction) relaxed up to 6 Å on each side of the interface, and the same atoms of each slab alone, for up to three pairs of endings. The values are those of the pair with the highest work of separation less the cost of its two cuts, which is the potential's less what the bare slabs gain in DFT. Band edges are those of the unstrained bulk crystals in HSE06, plus any spin–orbit shift from r²SCAN in VASP, lined up by the atoms' potentials in each slab's middle, and followed to the interface along any field there.", "check_against_measurements": {"summary": "The barriers were compared with published measurements on 249 pairs, whatever face was measured and with a pair's two barriers related by its measured gap, and were 0.45 eV off for electrons and 0.53 for holes (root mean square), with the largest misses on wide gaps. Their differences between two substrates under one metal beat predicting none, though for electrons only narrowly without the gaps of over 5 eV, but those between two metals on one substrate didn't: they were 0.44 eV off against 0.38, though 70% of those measured at 0.2 eV or more had the right sign. The works were compared with those of 62 pairs, mostly from liquid drops on ceramics or glass and then raised by 28% (the median by which the solid metals' calculated surface energies exceed their liquids' measured surface tensions), and were 0.76 J/m² too high on average, most of all on nitrides, SiC and diamond, and their differences were worse than predicting none (1.04 against 0.54 J/m²). The dipole is unchecked. Where two metals' barriers were calculated to differ by 0.65 eV or more, the measured difference was typically a third of that, so a ranking of metals is the calculation's, and may not hold in real contacts. The 25 electron barriers that were calculated at 0.6 eV or less, with 1.5 eV or more for holes, were 0.5 eV too low on average. About a fifth of the library was added after this comparison: most of its magnets, ordered alloys and semimetals, every crystal of over 24 atoms, and those with Pr, Nd or a noble gas. Eleven electron barriers with those metals, seven of them Cr's, were then 0.77 eV off, or 0.43 without Cr on BN, which was 2.2 eV too low. Three more were stopped unfinished.", "properties": {"electron barrier": {"bar": "missed, with an error in a change of substrate of 0.63 eV, against a bar of 0.40 and 1.31 for predicting no change", "least_change_taken_as_resolved": "0.65 eV"}, "hole barrier": {"bar": "missed, with an error in a change of substrate of 0.80 eV, against a bar of 0.40 and 1.71 for predicting no change", "least_change_taken_as_resolved": "0.8 eV"}}, "failed": {"a barrier's change between two metals on one substrate": "an error of 0.44 eV, against a bar of 0.40 and 0.38 for predicting no change", "work of separation": "an error in a change of 1.04 J/m², against a bar of 0.45 and 0.54 for predicting no change"}}, "known_limit": "Against measurements of liquid metals on crystals with a gap, this method's works of separation did worse than predicting no change. They are those of ideal, clean faces, and can be many times the measured ones, above all on diamond, SiC and nitrides.", "warnings": ["Under this face, Ga₂AsP's ordered cell has planes with unlike shares of As and P, where a random alloy's are alike. So its bare levels and the values belong to this ordering and ending, and needn't be the alloy's.", "Ga₂AsP is a small ordered cell, which stands for a crystal whose mixed atoms are usually disordered. Its gap and band edges may differ from a random one's by a few tenths of an eV.", "Nothing tests how far the two crystals would react in time, or whether this interface could be grown. Other faces, endings or oxygen contents can give very different values."], "substrate": {"formula": "Ga2AsP", "space_group": "P-4m2", "lattice_lengths_A": [3.912, 3.912, 5.561], "face": "(100)", "cells_in_the_ending": 1, "outer_planes_before_relaxing": "GaP, GaAs at 2.0 Å", "on_the_relaxed_bare_face": "each element's outermost atom lies at a depth of 0.0 Å for P, 0.5 Å for Ga and 2.1 Å for As", "hse06_gap_eV": 1.76, "r2scan_rvv10_gap_without_spin_orbit_coupling_eV": 1.45, "spin_orbit_coupling_included": true, "bare_ionisation_energy_eV": 5.4, "bare_electron_affinity_eV": 3.64}, "film": {"formula": "NbN", "space_group": "Fm-3m", "lattice_lengths_A": [4.404, 4.404, 4.404], "face": "(100)", "cells_in_the_ending": 1, "outer_planes_before_relaxing": "NbN, NbN at 2.2 Å", "on_the_relaxed_bare_face": "each element's outermost atom lies at a depth of 0.0 Å for N and 0.4 Å for Nb", "note": "The lattice lengths are the unstrained crystal's, and the bare levels the strained film's.", "bare_work_function_eV": 3.13}, "fit": "9 cells of NbN(100) on 4 of Ga₂AsP(100), with [01-2] along [021], in 87.0 Å² and 204 atoms; the film is strained by +2.8% and −3.0% in the plane and +0.3% along its normal", "values": {"electron_barrier_eV": 1.33, "hole_barrier_eV": 0.43, "work_of_separation_J_per_m2": 1.25, "shortest_distance_across_A": 2.56, "interface_dipole_eV": -1.84}, "standard_errors": {}, "definitions": {"electron_barrier_eV": "The substrate's conduction edge less the Fermi level.", "hole_barrier_eV": "The Fermi level less the substrate's valence edge.", "work_of_separation_J_per_m2": "The energy to part the interface into two relaxed slabs, with the film still strained.", "shortest_distance_across_A": "The shortest distance between an atom of the substrate and one of the film.", "interface_dipole_eV": "How far joining raises the film's levels against the substrate's, from where a common vacuum level puts them."}, "search": ["the learned potential PET-MAD, with D3's dispersion, relaxed 32 placings of 2 pairs of endings, and has a work of separation of 1.10 J/m² for this one", "Ga₂AsP ends, before relaxing and in one cell of its face, in GaP, GaAs at 2.0 Å", "NbN ends, before relaxing and in one cell of its face, in NbN, NbN at 2.2 Å", "Ga₂AsP's indices are on its ordered cell's axes, and its (100) is the (110) face of its parent zincblende"], "other_endings": ["in the same DFT with Ga₂AsP ending in GaAs, GaP at 2.0 Å, which ranks 0.12 J/m² behind: electron barrier 1.16 eV, hole barrier 0.60 eV, dipole −1.66 eV and work of separation 1.13 J/m², with a bare ionisation energy of 5.38 eV for Ga₂AsP and Nb–As nearest across (its joined cell's furthest atom, of Ga, moved 0.55 Å)"], "bonding": "shortest distance across 2.56 Å (Nb–P, the film's atom first); contacts within 1.17 times their covalent radii and 0.7 Å of both atoms' shortest: Nb–P 5.7 per nm² at 2.56–2.86 Å, Nb–Ga 5.7 per nm² at 2.73–3.15 Å", "structure": {"cell_A": [[7.824, 5.561, 0.0], [-7.824, 5.561, 0.0], [0.0, 0.0, 50.4]], "symbols": "Ga As Ga P Ga As Ga P Ga As Ga P Ga As Ga P Ga As Ga P Ga As Ga P Ga As Ga P Ga As Ga P Ga As Ga P Ga As Ga P Ga As Ga P Ga As Ga P Ga As Ga P Ga As Ga P Ga As Ga P Ga As Ga P Ga As Ga P Ga As Ga P Ga As Ga P Ga As Ga P Ga As Ga P Ga As Ga P Ga As Ga P Ga As Ga P Nb N Nb N Nb N Nb N Nb N Nb N Nb N Nb N Nb N Nb N Nb N Nb N Nb N Nb N Nb N Nb N Nb N Nb N Nb N Nb N Nb N Nb N Nb N Nb N Nb N Nb N Nb N Nb N Nb N Nb N Nb N Nb N Nb N Nb N Nb N Nb N Nb N Nb N Nb N Nb N Nb N Nb N Nb N Nb N Nb N Nb N Nb N Nb N Nb N Nb N Nb N Nb N Nb N Nb N", "substrate_atoms": 96, "positions_from_the_learned_potential_A": [[5.87, 4.55, 8.19], [-3.91, 5.73, 7.46], [-3.91, 7.0, 9.58], [-1.95, 8.34, 9.73], [-1.95, 9.71, 11.68], [-3.91, 5.6, 11.62], [-3.91, 7.0, 13.61], [-1.96, 8.34, 13.61], [-1.96, 9.68, 15.56], [-3.91, 5.56, 15.56], [-3.91, 7.0, 17.52], [-1.96, 8.34, 17.52], [-1.96, 9.68, 19.47], [-3.91, 5.56, 19.47], [-3.91, 7.0, 21.43], [-1.96, 8.34, 21.43], [-1.96, 9.68, 23.39], [-3.91, 5.56, 23.39], [-3.92, 6.98, 25.36], [-1.96, 8.33, 25.34], [-1.98, 9.69, 27.29], [-3.92, 5.56, 27.36], [-3.9, 7.27, 29.08], [-1.8, 8.44, 29.32], [1.96, 4.55, 8.19], [0.0, 0.17, 7.46], [0.01, 1.43, 9.58], [1.96, 2.78, 9.73], [1.96, 4.15, 11.68], [0.0, 0.04, 11.62], [0.0, 1.44, 13.61], [1.96, 2.78, 13.61], [1.96, 4.12, 15.56], [0.0, 0.0, 15.56], [0.0, 1.44, 17.52], [1.96, 2.78, 17.52], [1.96, 4.12, 19.47], [0.0, 0.0, 19.47], [0.0, 1.44, 21.43], [1.96, 2.78, 21.43], [1.96, 4.12, 23.39], [0.0, 0.0, 23.39], [-0.01, 1.42, 25.36], [1.95, 2.76, 25.31], [1.94, 4.17, 27.21], [-0.01, 11.11, 27.33], [0.02, 1.57, 29.16], [1.97, 2.98, 29.21], [-5.87, 4.55, 8.19], [0.0, 5.73, 7.46], [0.01, 7.0, 9.58], [1.96, 8.34, 9.73], [1.96, 9.71, 11.68], [0.0, 5.6, 11.62], [-0.0, 7.0, 13.61], [1.96, 8.34, 13.61], [1.96, 9.68, 15.56], [-0.0, 5.56, 15.56], [-0.0, 7.0, 17.52], [1.96, 8.34, 17.52], [1.96, 9.68, 19.47], [-0.0, 5.56, 19.47], [-0.0, 7.0, 21.43], [1.96, 8.34, 21.43], [1.96, 9.68, 23.39], [-0.0, 5.56, 23.39], [0.01, 7.02, 25.33], [1.96, 8.37, 25.35], [1.92, 9.67, 27.37], [-0.02, 5.55, 27.23], [-0.04, 6.78, 29.3], [1.91, 8.21, 29.19], [-1.96, 4.55, 8.19], [3.91, 5.73, 7.46], [3.92, 7.0, 9.58], [-1.95, 2.78, 9.73], [-1.95, 4.15, 11.68], [3.92, 5.6, 11.62], [3.91, 7.0, 13.61], [-1.96, 2.78, 13.61], [-1.96, 4.12, 15.56], [3.91, 5.56, 15.56], [3.91, 7.0, 17.52], [-1.96, 2.78, 17.52], [-1.96, 4.12, 19.47], [3.91, 5.56, 19.47], [3.91, 7.0, 21.43], [-1.96, 2.78, 21.43], [-1.96, 4.12, 23.39], [3.91, 5.56, 23.39], [3.92, 7.01, 25.33], [-1.96, 2.78, 25.33], [-1.96, 4.13, 27.3], [3.91, 5.54, 27.23], [3.92, 6.92, 29.2], [-1.99, 2.8, 29.2], [6.39, 6.35, 42.67], [0.74, 1.1, 42.94], [0.74, 1.1, 40.75], [6.39, 6.35, 40.56], [6.39, 6.35, 38.39], [0.74, 1.1, 38.39], [0.44, 1.23, 36.29], [6.1, 6.58, 36.18], [6.17, 6.36, 33.93], [0.48, 1.26, 34.06], [0.54, 1.21, 31.87], [6.17, 6.49, 31.79], [4.65, 3.88, 42.67], [-1.0, 9.75, 42.94], [-1.0, 9.75, 40.75], [4.65, 3.88, 40.56], [4.65, 3.88, 38.39], [-1.0, 9.75, 38.39], [-1.19, 10.02, 36.26], [4.46, 4.04, 36.14], [4.54, 4.06, 33.86], [-1.1, 9.81, 34.02], [-1.3, 9.82, 31.8], [4.37, 4.06, 31.69], [-4.91, 6.97, 42.67], [-2.74, 7.28, 42.94], [-2.74, 7.28, 40.75], [-4.91, 6.97, 40.56], [-4.92, 6.97, 38.39], [-2.74, 7.28, 38.39], [-3.05, 7.4, 36.28], [-5.24, 7.19, 36.17], [-5.15, 7.05, 33.91], [-2.92, 7.39, 34.0], [-2.92, 7.51, 31.78], [-5.13, 7.11, 31.77], [3.78, 8.21, 42.67], [-1.87, 2.95, 42.94], [-1.87, 2.95, 40.75], [3.78, 8.2, 40.56], [3.78, 8.2, 38.39], [-1.87, 2.95, 38.39], [-2.16, 3.14, 36.25], [3.48, 8.41, 36.19], [3.7, 8.41, 33.93], [-1.95, 3.01, 34.03], [-2.08, 3.21, 31.79], [3.62, 8.36, 31.79], [2.04, 5.74, 42.67], [4.22, 6.04, 42.94], [4.21, 6.04, 40.75], [2.04, 5.73, 40.56], [2.04, 5.73, 38.39], [4.21, 6.04, 38.39], [3.96, 6.23, 36.29], [1.82, 5.94, 36.16], [1.83, 5.76, 33.9], [3.97, 6.22, 34.06], [4.03, 6.15, 31.87], [1.87, 5.9, 31.75], [0.3, 3.27, 42.67], [2.48, 3.57, 42.94], [2.48, 3.57, 40.75], [0.3, 3.26, 40.56], [0.3, 3.26, 38.39], [2.47, 3.57, 38.39], [2.26, 3.81, 36.26], [0.06, 3.46, 36.18], [0.2, 3.45, 33.89], [2.39, 3.65, 34.04], [2.2, 3.68, 31.8], [0.07, 3.41, 31.73], [1.17, 10.06, 42.67], [-4.48, 4.81, 42.94], [-4.48, 4.81, 40.75], [1.17, 10.06, 40.56], [1.17, 10.06, 38.39], [-4.48, 4.8, 38.39], [-4.64, 5.07, 36.29], [1.01, 10.22, 36.13], [1.04, 10.21, 33.84], [-4.64, 4.95, 34.05], [-4.67, 4.96, 31.9], [0.93, 10.24, 31.66], [-0.57, 7.59, 42.67], [1.61, 7.9, 42.94], [1.61, 7.9, 40.75], [-0.57, 7.59, 40.56], [-0.57, 7.58, 38.39], [1.6, 7.89, 38.39], [1.3, 8.04, 36.24], [-0.91, 7.84, 36.24], [-0.64, 7.7, 34.05], [1.51, 8.01, 34.01], [1.48, 8.2, 31.77], [-0.71, 7.74, 31.95], [-2.3, 5.12, 42.67], [-0.13, 5.43, 42.94], [-0.13, 5.43, 40.75], [-2.31, 5.11, 40.56], [-2.31, 5.11, 38.39], [-0.13, 5.42, 38.39], [-0.32, 5.7, 36.26], [-2.47, 5.3, 36.13], [-2.48, 5.17, 33.84], [-0.35, 5.55, 34.04], [-0.28, 5.58, 31.85], [-2.49, 5.33, 31.67]], "relaxed_positions_A": [[5.87, 4.55, 8.19], [-3.91, 5.73, 7.46], [-3.91, 7.0, 9.58], [-1.95, 8.34, 9.73], [-1.95, 9.71, 11.68], [-3.91, 5.6, 11.62], [-3.91, 7.0, 13.61], [-1.96, 8.34, 13.61], [-1.96, 9.68, 15.56], [-3.91, 5.56, 15.56], [-3.91, 7.0, 17.52], [-1.96, 8.34, 17.52], [-1.96, 9.68, 19.47], [-3.91, 5.56, 19.47], [-3.91, 7.0, 21.43], [-1.96, 8.34, 21.43], [-1.96, 9.68, 23.39], [-3.91, 5.56, 23.39], [-3.92, 6.98, 25.36], [-1.96, 8.33, 25.34], [-1.96, 9.67, 27.29], [-3.91, 5.56, 27.37], [-3.93, 7.37, 28.97], [-1.79, 8.39, 29.37], [1.96, 4.55, 8.19], [0.0, 0.17, 7.46], [0.01, 1.43, 9.58], [1.96, 2.78, 9.73], [1.96, 4.15, 11.68], [0.0, 0.04, 11.62], [0.0, 1.44, 13.61], [1.96, 2.78, 13.61], [1.96, 4.12, 15.56], [0.0, 0.0, 15.56], [0.0, 1.44, 17.52], [1.96, 2.78, 17.52], [1.96, 4.12, 19.47], [0.0, 0.0, 19.47], [0.0, 1.44, 21.43], [1.96, 2.78, 21.43], [1.96, 4.12, 23.39], [0.0, 0.0, 23.39], [-0.01, 1.42, 25.36], [1.95, 2.76, 25.32], [1.96, 4.21, 27.17], [-0.01, 11.11, 27.34], [-0.0, 1.58, 29.18], [1.94, 3.01, 29.17], [-5.87, 4.55, 8.19], [0.0, 5.73, 7.46], [0.01, 7.0, 9.58], [1.96, 8.34, 9.73], [1.96, 9.71, 11.68], [0.0, 5.6, 11.62], [0.0, 7.0, 13.61], [1.96, 8.34, 13.61], [1.96, 9.68, 15.56], [0.0, 5.56, 15.56], [0.0, 7.0, 17.52], [1.96, 8.34, 17.52], [1.96, 9.68, 19.47], [0.0, 5.56, 19.47], [0.0, 7.0, 21.43], [1.96, 8.34, 21.43], [1.96, 9.68, 23.39], [0.0, 5.56, 23.39], [0.01, 7.03, 25.32], [1.97, 8.37, 25.36], [1.93, 9.66, 27.38], [-0.02, 5.57, 27.23], [-0.01, 6.73, 29.34], [1.96, 8.18, 29.21], [-1.96, 4.55, 8.19], [3.91, 5.73, 7.46], [3.92, 7.0, 9.58], [-1.95, 2.78, 9.73], [-1.95, 4.15, 11.68], [3.92, 5.6, 11.62], [3.91, 7.0, 13.61], [-1.96, 2.78, 13.61], [-1.96, 4.12, 15.56], [3.91, 5.56, 15.56], [3.91, 7.0, 17.52], [-1.96, 2.78, 17.52], [-1.96, 4.12, 19.47], [3.91, 5.56, 19.47], [3.91, 7.0, 21.43], [-1.96, 2.78, 21.43], [-1.96, 4.12, 23.39], [3.91, 5.56, 23.39], [3.93, 7.02, 25.33], [-1.95, 2.79, 25.34], [-1.94, 4.13, 27.3], [3.94, 5.55, 27.24], [3.97, 6.87, 29.27], [-2.01, 2.81, 29.23], [6.35, 6.37, 42.68], [0.7, 1.12, 42.95], [0.7, 1.12, 40.75], [6.35, 6.37, 40.56], [6.35, 6.36, 38.4], [0.7, 1.11, 38.4], [0.54, 1.22, 36.28], [6.27, 6.51, 36.15], [6.22, 6.26, 33.93], [0.6, 1.2, 34.0], [0.64, 1.07, 31.83], [6.21, 6.4, 31.83], [4.62, 3.9, 42.68], [-1.03, 9.77, 42.95], [-1.04, 9.77, 40.75], [4.61, 3.9, 40.56], [4.61, 3.89, 38.4], [-1.04, 9.76, 38.4], [-1.18, 9.94, 36.26], [4.48, 4.01, 36.15], [4.68, 4.03, 33.89], [-0.97, 9.76, 34.0], [-1.33, 9.69, 31.75], [4.35, 4.0, 31.66], [-4.95, 6.99, 42.68], [-2.77, 7.3, 42.95], [-2.78, 7.3, 40.75], [-4.95, 6.98, 40.56], [-4.95, 6.98, 38.4], [-2.78, 7.29, 38.4], [-3.08, 7.36, 36.3], [-5.2, 7.15, 36.06], [-5.06, 7.15, 33.78], [-2.86, 7.34, 34.02], [-2.88, 7.49, 31.85], [-5.02, 6.95, 31.55], [3.75, 8.22, 42.68], [-1.9, 2.97, 42.95], [-1.91, 2.97, 40.75], [3.74, 8.22, 40.56], [3.74, 8.22, 38.4], [-1.91, 2.97, 38.4], [-2.14, 3.03, 36.18], [3.48, 8.41, 36.25], [3.75, 8.36, 34.08], [-1.89, 2.92, 34.01], [-1.98, 3.18, 31.82], [3.67, 8.28, 31.94], [2.01, 5.75, 42.68], [4.18, 6.06, 42.95], [4.18, 6.06, 40.75], [2.01, 5.75, 40.56], [2.0, 5.75, 38.4], [4.18, 6.06, 38.4], [4.14, 6.29, 36.27], [1.98, 5.84, 36.17], [1.84, 5.69, 33.94], [4.03, 6.19, 34.04], [4.04, 6.01, 31.86], [1.93, 5.81, 31.77], [0.27, 3.28, 42.68], [2.44, 3.59, 42.95], [2.44, 3.59, 40.75], [0.27, 3.28, 40.56], [0.27, 3.28, 38.4], [2.44, 3.58, 38.4], [2.28, 3.72, 36.26], [0.09, 3.42, 36.2], [0.26, 3.41, 33.96], [2.47, 3.66, 34.04], [2.23, 3.53, 31.76], [0.13, 3.3, 31.74], [1.14, 10.08, 42.68], [-4.51, 4.82, 42.95], [-4.51, 4.82, 40.75], [1.14, 10.07, 40.56], [1.13, 10.07, 38.4], [-4.52, 4.82, 38.4], [-4.68, 5.06, 36.31], [1.02, 10.13, 36.13], [1.14, 10.1, 33.81], [-4.62, 4.97, 34.02], [-4.71, 4.84, 31.86], [0.9, 10.18, 31.58], [-0.6, 7.61, 42.68], [1.57, 7.91, 42.95], [1.57, 7.91, 40.75], [-0.6, 7.6, 40.56], [-0.6, 7.6, 38.4], [1.57, 7.91, 38.4], [1.31, 7.91, 36.2], [-0.9, 7.77, 36.29], [-0.62, 7.62, 34.14], [1.53, 7.93, 33.98], [1.48, 8.18, 31.72], [-0.65, 7.65, 32.02], [-2.34, 5.14, 42.68], [-0.17, 5.44, 42.95], [-0.17, 5.44, 40.75], [-2.34, 5.13, 40.56], [-2.34, 5.13, 38.4], [-0.17, 5.44, 38.4], [-0.24, 5.67, 36.25], [-2.43, 5.22, 36.19], [-2.5, 5.06, 33.9], [-0.37, 5.51, 34.03], [-0.17, 5.48, 31.83], [-2.47, 5.29, 31.76]], "largest_force_eV_per_A": 0.118}, "run_times": ["structure search with the learned potential PET-MAD and D3 (204 atoms): 697 s on 16 vCPUs (AMD EPYC).", "r²SCAN+rVV10 potentials and edges of a bulk crystal in our DFT code (4 atoms): 7 s on 16 vCPUs (Intel Xeon).", "HSE06 band edges of a bulk crystal in our DFT code (4 atoms): 6 s on 16 vCPUs (AMD EPYC).", "r²SCAN+rVV10 relaxation of a slab in our DFT code, 6 runs (96 to 204 atoms): 70 to 2,125 s each on 16 vCPUs (AMD EPYC, Intel Xeon).", "r²SCAN+rVV10 single point of a slab in our DFT code, 2 runs (204 atoms): 271 to 382 s each on 60 vCPUs (Intel Xeon).", "r²SCAN+rVV10 single point of a slab in our DFT code, 3 runs (96 to 108 atoms): 123 to 416 s each on 16 vCPUs (AMD EPYC, Intel Xeon)."]}